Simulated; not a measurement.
{"formula": "Sc2RhIn8", "space_group": "P4/mmm", "property": "orbital make-up of the electronic states", "method": {"name": "r²SCAN, with Löwdin's projections of the states", "program": "our DFT code", "known_error": "In our tests on 61 crystals, our DFT code and VASP agreed within 0.05 eV on a centre and 1 point on a share nine times in ten, but another choice of orbitals often changes a share by 10 to 60% of itself, and typically moves a centre by 0.1 eV, or by 0.3 for an early metal's d and 0.7 for a metal's p."}, "notes": ["Our DFT code projects the states on free atoms' orbitals, made orthogonal by Löwdin's method, and our own script averages over energy, so counts and shares are approximate.", "A shell's centre is the mean energy of the middle 80% of its filled states, over all its element's atoms, and its marks are the means around their 10% and 90% points. Its count includes its share of the bonds, so a formally empty shell has one too.", "Energies are from the Fermi level, and states are counted down to −12 eV, or −17 for Sc 3d, In 5s and In 5p. A shell may have gaps between its marks, so its centre is a mean and needn't be a level. Weight in a distant band can pull a mark far out, and the centre too.", "Densities of states are of both spins, and are converged to about 5%, except beside narrow peaks and in dips. Those at the Fermi level are averaged over about 0.1 eV, so beside a steep edge they take in its tail.", "The rest of the states lies in shells that aren't named, such as most elements' outer s, or in no orbital, as between the atoms. Most metals' empty p shells aren't projected on, so their neighbours' counts and shares take in part of that weight.", "The d shell of Sc is wide enough to take in part of the neighbours' states, so its weight in the filled states and at the Fermi level can be too high.", "These states are calculated without spin–orbit coupling, which would split In 5p."], "values": {"filled_shells": {"Sc 3d": {"electrons_per_atom": 2.0, "centre_eV": -1.82, "lower_mark_eV": -5.3, "upper_mark_eV": -0.3}, "Rh 4d": {"electrons_per_atom": 8.5, "centre_eV": -2.64, "lower_mark_eV": -4.3, "upper_mark_eV": -1.3}, "In 5s": {"electrons_per_atom": 1.1, "centre_eV": -5.94, "lower_mark_eV": -9.0, "upper_mark_eV": -2.2}, "In 5p": {"electrons_per_atom": 2.1, "centre_eV": -3.56, "lower_mark_eV": -7.8, "upper_mark_eV": -0.9}}, "states_at_the_fermi_level_per_eV_per_atom": 0.35, "mean_states_per_eV_per_atom_in_ranges_from_the_fermi_level": {"−1.5 to 0 eV": 0.43, "−0.3 to 0 eV": 0.33, "0 to 0.3 eV": 0.4, "0 to 1.5 eV": 0.54}, "shares_at_the_fermi_level_percent": {"In 5p": 42, "Sc 3d": 30, "In 5s": 14, "Rh 4d": 10, "the rest": 4}, "states_at_the_fermi_level_per_eV_per_atom_of_its_element": {"Sc 3d": 0.58, "Rh 4d": 0.38, "In 5s": 0.069, "In 5p": 0.2}}, "structure": {"cell": {"a": 4.536, "c": 11.824}, "sites": [["Sc", "2g", 0, 0, 0.3119], ["Rh", "1a", 0, 0, 0], ["In", "2e", 0, 0.5, 0.5], ["In", "2h", 0.5, 0.5, 0.3096], ["In", "4i", 0, 0.5, 0.1275]], "relaxed_in": "r²SCAN", "starting_structure": "a guess, made by putting other elements into a known structure and scaling its cell"}, "ground_state": {"method": "r²SCAN", "program": "our DFT code", "energy_above_hull_meV_per_atom": 0, "magnetic_order": "none"}, "notes_on_the_results": {"notes": ["Within 1.5 eV of the Fermi level the density of states, per eV and atom and averaged over about 0.1 eV, is highest (1.05) at the upper end of that range. Within 1.5 eV of the Fermi level it is lowest (0.31) at −0.20 eV."]}, "run_times": {"this_property": ["Our DFT code, r²SCAN single point with density of states (11 atoms, 192 k-points, 1,350-point k-mesh for the density of states): 22 s on 16 vCPUs (AMD EPYC)."]}}